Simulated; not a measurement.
{"property": "nucleation of a metal on a surface: a small cluster, flat against heaped", "metal": "Au", "atoms": 4, "substrate": "TiN(111), with a full layer of O in the places of the next N", "series": ["Au clusters on TiN(111), with a full layer of O in the places of the next N, by the number of atoms", "Clusters of 4 atoms on TiN(111), with a full layer of O in the places of the next N, by the metal", "Clusters of 4 Au atoms, by the substrate"], "slab": "The slab was cut from the bulk crystal, with 7 atomic layers, of which 4 are Ti. The lowest 3 are held at the bulk's places. A held layer of O covers its back. Its cell has 108 atoms. The full, ordered layer is an idealised ending.", "method": "Plane-wave PAW DFT, with a dipole correction, a 3×3 k-mesh and 0.15 eV of Gaussian smearing, from which the energies are extrapolated to none. r²SCAN+rVV10 (cutoff 570 eV) chose the structures. RPBE (510 eV) and PBEsol (510 eV) relaxed those again wherever they give a value, with no wider search. All are on r²SCAN+rVV10's lattice. In the DFT code each final energy had a search for lower electronic states with collinear spins, which doesn't try every magnetic order. There is no spin–orbit, zero-point or thermal term, and no vibrations were calculated. The free atom is in each method's lowest state, which needn't be the real atom's.", "search": "The learned potentials PET-MAD-S v1.6.0 and PET-OMat-S v1.0.0 (with D3) and a third one relaxed 466 random, grown and altered starts, and any that split or came within 4.3 Å of its periodic image was dropped. r²SCAN+rVV10 at 450 eV on a 2×2 k-mesh shifted off Γ began to relax 15 of their low structures, and went on with 6, of which 3 had the full settings. A potential also chose some of the relaxations' steps, but every structure here ends on DFT's own forces (at most 0.06 eV/Å, or 0.08 in the other relaxed methods).", "definitions": "A cluster is heaped if an atom sits on top of others, or stands over 1.2 Å above one and clearly further from the slab, so an upright one counts. Any other is called flat, and can be tilted, puckered or even three-dimensional. Either may be a saddle. One under which a bond of the slab has parted counts apart, as reacted. Reactions, alloying and defects weren't searched for. But for their difference, the energies are of the lower of flat and heaped, and a positive binding is a gain.", "known_errors": "This method missed our own marks against measurements. In r²SCAN+rVV10, dimers' binding on metals had a median error of 47% (0.09 eV; always guessing the measured median gives 34%), too strong in 6 of 14, with the right sign in 10 of 11 changes over 0.1 eV. Lone atoms' binding, nearly all on metals, had a median error of 26% (0.53 eV; always guessing the measured median gives 15%), too strong in 21 of 26, with the right sign in 48 of 62 changes over 0.1 eV. Whether the flat cluster of six is the lower gave the observed wetting in 50 of 59 pairs, and wrongly said 'wets' in 9 and 'does not wet' in 0, while guessing that metals alone are wetted gets 50. No nitride, silica or passivated face was among these. A search of twice the effort from another seed, on 25 random pairs of this sort, ended over 0.1 eV lower for 8 of 129 structures and as much higher for 1 (by at most 1.2 eV, or 11% of that one's binding against free atoms). It found 6 forms that the first hadn't, and missed 3. With a denser mesh (and a metal one layer thicker) or a wider sheet, the binding per atom of 12 clusters of four against free atoms moved by at most 0.09 eV (2%). Heaped less flat moved by at most 0.11 eV (10% of its mean size), but for one case whose new search missed the lowest heap, by 2.0 eV.", "doubts": ["Some of these results are doubtful; see the notes after them."], "energies_eV": {"binding per atom, against lone adatoms": {"r²SCAN+rVV10": 1.54, "PBEsol": 1.54}, "binding of the last atom, against a lone adatom": {"r²SCAN+rVV10": 1.71, "PBEsol": 1.68}, "energy per atom over the bulk metal": {"r²SCAN+rVV10": 1.68, "PBEsol": 1.66}, "binding per atom, against free atoms": {"r²SCAN+rVV10": 2.14, "PBEsol": 2.08}, "binding against two clusters, of 2 and 2 atoms": {"r²SCAN+rVV10": 1.57, "PBEsol": 1.44}}, "agreement_on_the_sign": {"binding per atom, against lone adatoms": "all 2 methods agree"}, "changes_of_form": ["In RPBE the heaped cluster reacted with the surface."], "forms_not_found": {"flat": "Of the flat structures that r²SCAN+rVV10 followed, 2 became heaped."}, "reacted_over_the_lowest_intact_in_r²SCAN+rVV10_eV": -0.54, "structures_in_r²SCAN+rVV10": {"surface_cell_ang": [[10.35, 0.0], [-5.17, 8.96]], "heaped": {"shape": "planar", "raised_atoms": 1, "distances_between_neighbours_ang": [2.51, 2.53, 2.61, 2.71], "each_atom's_nearest_in_the_slab_ang": ["O 2.11", "O 4.64", "O 3.36", "O 2.44, Ti 2.65"], "heights_over_the_clean_slab's_highest_atom_but_H_ang": [2.1, 4.56, 3.24, 2.12], "largest_move_of_a_slab_atom_but_H_ang": 0.46, "bader_charge_e": 0.17, "atoms'_Hirshfeld_moments_muB": [0.0, 0.0, 0.0, 0.0], "moment_of_the_cell_muB": 0.0, "work_function_eV": 5.18, "binding_within_the_cluster_lifted_off_and_frozen_eV": 6.65, "binding_of_that_frozen_cluster_to_the_slab_eV": 1.89, "distance_to_its_periodic_image_ang": 6.7, "atoms_from_its_middle_ang": ["Au -1.41 -1.16 -0.90", "Au -1.57 -0.55 1.55", "Au 0.44 0.45 0.24", "Au 2.54 1.26 -0.88"], "nearest_slab_atoms_ang": ["O -1.47 -1.65 -2.95", "O 3.81 1.36 -2.96", "Ti 1.99 1.34 -3.47", "O 1.08 -0.21 -3.00", "O 1.09 2.89 -2.98", "O -1.47 1.35 -3.01", "Ti -0.62 -0.13 -4.02"]}, "reacted": {"shape": "planar", "distances_between_neighbours_ang": [2.53, 2.55, 2.64, 2.68], "each_atom's_nearest_in_the_slab_ang": ["Ti 2.77, O 3.07", "Ti 2.59", "O 2.10", "O 4.61"], "heights_over_the_clean_slab's_highest_atom_but_H_ang": [3.06, 3.08, 2.06, 4.54], "slab_bonds_parted": {"N–Ti": 3, "Ti–Ti": 3}, "largest_move_of_a_slab_atom_but_H_ang": 1.65, "bader_charge_e": -0.02, "atoms'_Hirshfeld_moments_muB": [0.0, 0.0, 0.0, 0.0], "moment_of_the_cell_muB": 0.0, "work_function_eV": 4.17, "distance_to_its_periodic_image_ang": 6.0, "atoms_from_its_middle_ang": ["Au -0.48 0.22 -0.12", "Au -2.82 1.22 -0.11", "Au 1.87 -0.60 -1.13", "Au 1.44 -0.84 1.36"], "nearest_slab_atoms_ang": ["O 2.50 -0.59 -3.12", "Ti -1.81 0.88 -2.46", "O -0.08 0.92 -3.09", "O -2.65 2.39 -3.06", "O -0.08 -2.09 -3.18", "Ti 0.72 -0.59 -4.23"]}}, "lone_adatom": {"binding_against_the_free_atom_eV": {"r²SCAN+rVV10": 0.6, "RPBE": 0.05, "PBEsol": 0.54}, "in_r²SCAN+rVV10": {"each_atom's_nearest_in_the_slab_ang": ["O 2.10"], "heights_over_the_clean_slab's_highest_atom_but_H_ang": [2.17], "largest_move_of_a_slab_atom_but_H_ang": 0.06, "bader_charge_e": 0.23, "atoms'_Hirshfeld_moments_muB": [0.4], "moment_of_the_cell_muB": 0.5, "work_function_eV": 5.32}}, "free_atom's_unpaired_electrons": {"r²SCAN+rVV10": 1.0, "RPBE": 1.0, "PBEsol": 1.0}, "bulk_metal_cohesive_energy_eV": {"r²SCAN+rVV10": 3.82, "RPBE": 2.46, "PBEsol": 3.73}, "clean_slab_in_r²SCAN+rVV10": {"work_function_eV": 5.64}, "other_runs": "Those of the lone adatom, the clean slab and the other references are in this pair's record of two atoms, and each smaller cluster's in its own.", "notes_on_the_results": {"doubts": ["With 1, 3 and 4 Au a reacted structure lies lower in r²SCAN+rVV10, so the intact ones that the energies use are only metastable."]}, "run_times": ["relaxations with a learned potential, and not DFT, 4 runs (112 atoms): 1 to 22 s each on one shared H100.", "search for a cluster's structures on the learned potential PET-MAD-S v1.6.0 (112 atoms): 427 s on 8 vCPUs (AMD EPYC).", "search for a cluster's structures on the learned potential PET-OMat-S v1.0.0 (112 atoms): 402 s on 8 vCPUs (AMD EPYC).", "r²SCAN+rVV10 points of a first look at a cluster (first steps chosen on PET-MAD-S v1.6.0, corrected to them), in the DFT code, 3 runs (112 atoms): 167 to 344 s each on 8 vCPUs (AMD EPYC 9755, Intel Xeon).", "r²SCAN+rVV10 points of a first look at a cluster (first steps chosen on PET-OMat-S v1.0.0, corrected to them), in the DFT code, 5 runs (112 atoms): 222 to 345 s each on 8 vCPUs (Intel Xeon).", "r²SCAN+rVV10 points of a first look at a cluster, in the DFT code, 7 runs (112 atoms): 122 to 310 s each on 8 vCPUs (AMD EPYC 9755, Intel Xeon).", "r²SCAN+rVV10 points that relax a cluster (first steps chosen on PET-OMat-S v1.0.0, corrected to them), in the DFT code (112 atoms): 588 s on 8 vCPUs (Intel Xeon).", "r²SCAN+rVV10 points that relax a cluster, with the search for lower states, in the DFT code, 2 runs (112 atoms): 721 to 959 s each on 32 vCPUs (AMD EPYC 9755, Intel Xeon).", "r²SCAN+rVV10 points that relax a cluster, with the search for lower states (first steps chosen on PET-MAD-S v1.6.0, corrected to them), in the DFT code (112 atoms): 997 s on 32 vCPUs (AMD EPYC 9755).", "RPBE points that relax a cluster, with the search for lower states, in the DFT code, 2 runs (112 atoms): 222 to 324 s each on 32 vCPUs (AMD EPYC, Intel Xeon).", "PBEsol points that relax a cluster, with the search for lower states, in the DFT code (112 atoms): 592 s on 32 vCPUs (AMD EPYC 9755).", "r²SCAN+rVV10 single points of a cluster lifted off its slab, with the search for lower states, in the DFT code (4 atoms): 178 s on 8 vCPUs (Intel Xeon)."]}